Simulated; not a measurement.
{"series": "The ideal strength of wurtzite crystals in compression along [1 0 -1 0]", "what_changes": "the crystal", "about": "These values are gathered from the members' own records, and the series may have further members that aren't given here. A pair of members is compared in the methods that have both. The methods disagree on it if two put it in opposite orders, each by more than any stated margin, and it's otherwise too close to tell if one is within that margin. Signs are counted likewise. A percentage is null where the mean size is within the margin. Agreement between methods doesn't show that they're right.", "quantities": [{"quantity": "the peak stress, in GPa", "methods_and_checks": ["The ideal strength is the first peak of the true stress against the engineering strain, along a path that keeps the cell's periodicity and the symmetry that the load leaves. It is an upper bound for a crystal with no defects, and real ones usually fail far below it. Each functional followed its own path in VASP 6.6.1 (a patched build), but any value of HSE06's is an estimate from a single point. Values of this sort haven't been checked against measurements."], "members": [{"member": "wurtzite AlN", "r2SCAN": 35.3, "PBEsol": 29.7, "RPBE": 31.8, "HSE06": 34.1}, {"member": "wurtzite ZnO", "r2SCAN": 11.2, "PBEsol": 11.0, "RPBE": 12.1, "HSE06": 12.7}, {"member": "wurtzite GaN", "r2SCAN": 37.5, "PBEsol": 34.6, "RPBE": 34.3, "HSE06": 37.7}], "agreement": {"margin": 0.2, "all methods": {"on_each_member's_sign": {"agree": 3, "disagree": 0}, "on_each_pair's_order": {"agree": 3, "disagree": 0}}, "PBEsol against r2SCAN": {"on_each_member's_sign": {"agree": 3, "disagree": 0}, "on_each_pair's_order": {"agree": 3, "disagree": 0}, "mean_difference": -2.9, "mean_absolute_difference_as_percent_of_the_mean_size": 10.4, "mean_absolute_difference_in_changes_between_members_as_percent_of_their_mean_size": 20.5}, "RPBE against r2SCAN": {"on_each_member's_sign": {"agree": 3, "disagree": 0}, "on_each_pair's_order": {"agree": 3, "disagree": 0}, "mean_difference": -1.93, "mean_absolute_difference_as_percent_of_the_mean_size": 9.0, "mean_absolute_difference_in_changes_between_members_as_percent_of_their_mean_size": 16.7}, "HSE06 against r2SCAN": {"on_each_member's_sign": {"agree": 3, "disagree": 0}, "on_each_pair's_order": {"agree": 3, "disagree": 0}, "mean_difference": 0.167, "mean_absolute_difference_as_percent_of_the_mean_size": 3.5, "mean_absolute_difference_in_changes_between_members_as_percent_of_their_mean_size": 10.3}}}, {"quantity": "the strain at the peak, in per cent", "methods_and_checks": ["The ideal strength is the first peak of the true stress against the engineering strain, along a path that keeps the cell's periodicity and the symmetry that the load leaves. It is an upper bound for a crystal with no defects, and real ones usually fail far below it. Each functional followed its own path in VASP 6.6.1 (a patched build), but any value of HSE06's is an estimate from a single point. Values of this sort haven't been checked against measurements."], "members": [{"member": "wurtzite AlN", "r2SCAN": 14.0, "PBEsol": 13.0, "RPBE": 14.0}, {"member": "wurtzite ZnO", "r2SCAN": 14.0, "PBEsol": 14.0, "RPBE": 16.0}, {"member": "wurtzite GaN", "r2SCAN": 16.0, "PBEsol": 16.0, "RPBE": 17.1}], "agreement": {"margin": 2.0, "all methods": {"on_each_member's_sign": {"agree": 3, "disagree": 0}, "on_each_pair's_order": {"agree": 0, "disagree": 0, "too_close_to_tell": 3}}, "PBEsol against r2SCAN": {"on_each_member's_sign": {"agree": 3, "disagree": 0}, "on_each_pair's_order": {"agree": 0, "disagree": 0, "too_close_to_tell": 3}, "mean_difference": -0.333, "mean_absolute_difference_as_percent_of_the_mean_size": 2.3, "mean_absolute_difference_in_changes_between_members_as_percent_of_their_mean_size": null}, "RPBE against r2SCAN": {"on_each_member's_sign": {"agree": 3, "disagree": 0}, "on_each_pair's_order": {"agree": 0, "disagree": 0, "too_close_to_tell": 3}, "mean_difference": 1.03, "mean_absolute_difference_as_percent_of_the_mean_size": 7.0, "mean_absolute_difference_in_changes_between_members_as_percent_of_their_mean_size": null}}}]}